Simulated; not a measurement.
{"formula": "NbMnB", "space_group": "P-62m", "property": "orbital make-up of the electronic states", "method": {"name": "r²SCAN, with Löwdin's projections of the states", "program": "our DFT code", "known_error": "In our tests on 61 crystals, our DFT code and VASP agreed within 0.05 eV on a centre and 1 point on a share nine times in ten, but another choice of orbitals often changes a share by 10 to 60% of itself, and typically moves a centre by 0.1 eV, or by 0.3 for an early metal's d and 0.7 for a metal's p."}, "notes": ["Our DFT code projects the states on free atoms' orbitals, made orthogonal by Löwdin's method, and our own script averages over energy, so counts and shares are approximate.", "A shell's centre is the mean energy of the middle 80% of its filled states, over all its element's atoms, and its marks are the means around their 10% and 90% points. Its count includes its share of the bonds, so a formally empty shell has one too.", "Energies are from the Fermi level, and states are counted down to −12 eV, or −17 for Nb 4d and B 2p. A shell may have gaps between its marks, so its centre is a mean and needn't be a level. Weight in a distant band can pull a mark far out, and the centre too.", "Densities of states are of both spins, and are converged to about 5%, except beside narrow peaks and in dips. Those at the Fermi level are averaged over about 0.1 eV, so beside a steep edge they take in its tail.", "The rest of the states lies in shells that aren't named, such as most elements' outer s, or in no orbital, as between the atoms. Most metals' empty p shells aren't projected on, so their neighbours' counts and shares take in part of that weight."], "caution": "The crystal's structure or ground state is in some doubt; see the notes after the results.", "structure": {"cell": {"a": 6.11, "c": 3.068}, "sites": [["Nb", "3f", 0.4083, 0, 0], ["Mn", "3g", 0.7541, 0, 0.5], ["B", "1a", 0, 0, 0], ["B", "2d", "1/3", "2/3", 0.5]], "relaxed_in": "r²SCAN", "starting_structure": "a guess, made by putting other elements into another crystal's structure, and relaxing or resizing it with learned potentials"}, "values": {"filled_shells": {"Nb 4d": {"electrons_per_atom": 4.1, "centre_eV": -2.86, "lower_mark_eV": -6.4, "upper_mark_eV": -0.9}, "Mn 3d": {"electrons_per_atom": 5.9, "centre_eV": -1.7, "lower_mark_eV": -4.0, "upper_mark_eV": -0.3}, "B 2p": {"electrons_per_atom": 2.6, "centre_eV": -3.24, "lower_mark_eV": -5.3, "upper_mark_eV": -1.3}}, "states_at_the_fermi_level_per_eV_per_atom": 0.4, "mean_states_per_eV_per_atom_in_ranges_from_the_fermi_level": {"−1.5 to 0 eV": 0.89, "−0.3 to 0 eV": 0.66, "0 to 0.3 eV": 0.25, "0 to 1.5 eV": 0.47}, "shares_at_the_fermi_level_percent": {"Mn 3d": 71, "Nb 4d": 17, "B 2p": 7, "the rest": 4}, "states_at_the_fermi_level_per_eV_per_atom_of_its_element": {"Nb 4d": 0.21, "Mn 3d": 0.85, "B 2p": 0.086}}, "ground_state": {"method": "r²SCAN", "program": "our DFT code", "energy_above_hull_meV_per_atom": 69, "magnetic_order": "none"}, "notes_on_the_results": {"notes": ["Within 1.5 eV of the Fermi level the density of states, per eV and atom and averaged over about 0.1 eV, is highest (1.56) at −0.55 eV. It stays above half of that from −0.72 to −0.23 eV. Within 1.5 eV of the Fermi level it is lowest (0.11) at +0.45 eV.", "The remaining notes are on the crystal's structure and ground state.", "Learned potentials relaxed some other structures of this formula and put them higher, and DFT didn't calculate them, so one may still be lower."]}, "run_times": {"this_property": ["Our DFT code, r²SCAN single point with density of states (9 atoms, 588 k-points, 3,549-point k-mesh for the density of states): 18 s on 16 vCPUs (Intel Xeon)."]}}